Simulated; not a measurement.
{"series": "Ordered monolayers: R = phenyl; bare CoSi₂(111), ending in a Si–Co–Si trilayer; 3.28 molecules per nm²", "what_changes": "the head", "about": "These values are gathered from the members' own records, and the series may have further members that aren't given here. A pair of members is compared in the methods that have both. The methods disagree on it if two put it in opposite orders, each by more than any stated margin, and it's otherwise too close to tell if one is within that margin. Signs are counted likewise. A percentage is null where the mean size is within the margin. Agreement between methods doesn't show that they're right.", "quantities": [{"quantity": "the energy of the equation, per molecule, in eV", "methods_and_checks": ["Plane-wave PAW DFT in VASP 6.6.1, at 0 K with no vibrations. rev-vdW-DF2 relaxed the structures, and r²SCAN+rVV10, optB88-vdW and BEEF-vdW are single points on those. These calculations missed our marks against measured monolayers, as their changes of work function are off by 69 to 87%, mostly too negative, and their energies are unchecked. A second, harder search of 55 random layers found a packing over 0.1 eV lower for 3 of them, by up to 0.3 eV (16%). It moved their changes of work function, which depend strongly on the packing, by about 0.14 eV (12%) on average, and by up to 1.6 eV."], "members": [{"member": "R–COOH → RCOO* + ½ H₂", "rev-vdW-DF2": -1.39, "r²SCAN+rVV10": -1.59, "optB88-vdW": -1.5, "BEEF-vdW": -1.14}, {"member": "R–NH₂ → RNH₂*", "note": "Not every molecule has a bond to the face, going by distances.", "rev-vdW-DF2": -0.99, "r²SCAN+rVV10": -1.08, "optB88-vdW": -1.09, "BEEF-vdW": -0.74}, {"member": "R–PO(OH)₂ → RPO₃H* + ½ H₂", "note": "A proton has passed between the cell's heads, which hold 0 and 2 acidic H, so the equation gives only their average form.", "rev-vdW-DF2": -2.22, "r²SCAN+rVV10": -2.44, "optB88-vdW": -2.41, "BEEF-vdW": -1.91}, {"member": "R–SH → RS* + ½ H₂", "rev-vdW-DF2": -1.61, "r²SCAN+rVV10": -1.75, "optB88-vdW": -1.64, "BEEF-vdW": -1.24}], "agreement": {"margin": 0.1, "all methods": {"on_each_member's_sign": {"agree": 4, "disagree": 0}, "on_each_pair's_order": {"agree": 5, "disagree": 0, "too_close_to_tell": 1}}, "r²SCAN+rVV10 against rev-vdW-DF2": {"on_each_member's_sign": {"agree": 4, "disagree": 0}, "on_each_pair's_order": {"agree": 6, "disagree": 0}, "mean_difference": -0.162, "mean_absolute_difference_as_percent_of_the_mean_size": 10.5, "mean_absolute_difference_in_changes_between_members_as_percent_of_their_mean_size": 11.5}, "optB88-vdW against rev-vdW-DF2": {"on_each_member's_sign": {"agree": 4, "disagree": 0}, "on_each_pair's_order": {"agree": 6, "disagree": 0}, "mean_difference": -0.107, "mean_absolute_difference_as_percent_of_the_mean_size": 6.9, "mean_absolute_difference_in_changes_between_members_as_percent_of_their_mean_size": 12.5}, "BEEF-vdW against rev-vdW-DF2": {"on_each_member's_sign": {"agree": 4, "disagree": 0}, "on_each_pair's_order": {"agree": 5, "disagree": 0, "too_close_to_tell": 1}, "mean_difference": 0.295, "mean_absolute_difference_as_percent_of_the_mean_size": 19.0, "mean_absolute_difference_in_changes_between_members_as_percent_of_their_mean_size": 10.7}}}, {"quantity": "the change of work function, in eV", "methods_and_checks": ["Plane-wave PAW DFT in VASP 6.6.1, at 0 K with no vibrations. rev-vdW-DF2 relaxed the structures, and r²SCAN+rVV10, optB88-vdW and BEEF-vdW are single points on those. These calculations missed our marks against measured monolayers, as their changes of work function are off by 69 to 87%, mostly too negative, and their energies are unchecked. A second, harder search of 55 random layers found a packing over 0.1 eV lower for 3 of them, by up to 0.3 eV (16%). It moved their changes of work function, which depend strongly on the packing, by about 0.14 eV (12%) on average, and by up to 1.6 eV."], "members": [{"member": "R–COOH → RCOO* + ½ H₂", "rev-vdW-DF2": -2.32, "r²SCAN+rVV10": -2.6, "optB88-vdW": -2.31, "BEEF-vdW": -2.29}, {"member": "R–NH₂ → RNH₂*", "note": "Not every molecule has a bond to the face, going by distances.", "rev-vdW-DF2": -1.61, "r²SCAN+rVV10": -1.7, "optB88-vdW": -1.6, "BEEF-vdW": -1.6}, {"member": "R–PO(OH)₂ → RPO₃H* + ½ H₂", "note": "A proton has passed between the cell's heads, which hold 0 and 2 acidic H, so the equation gives only their average form.", "rev-vdW-DF2": -1.57, "r²SCAN+rVV10": -1.69, "optB88-vdW": -1.55, "BEEF-vdW": -1.55}, {"member": "R–SH → RS* + ½ H₂", "rev-vdW-DF2": -1.47, "r²SCAN+rVV10": -1.6, "optB88-vdW": -1.43, "BEEF-vdW": -1.43}], "agreement": {"margin": 0.3, "all methods": {"on_each_member's_sign": {"agree": 4, "disagree": 0}, "on_each_pair's_order": {"agree": 3, "disagree": 0, "too_close_to_tell": 3}}, "r²SCAN+rVV10 against rev-vdW-DF2": {"on_each_member's_sign": {"agree": 4, "disagree": 0}, "on_each_pair's_order": {"agree": 3, "disagree": 0, "too_close_to_tell": 3}, "mean_difference": -0.155, "mean_absolute_difference_as_percent_of_the_mean_size": 8.9, "mean_absolute_difference_in_changes_between_members_as_percent_of_their_mean_size": 22.4}, "optB88-vdW against rev-vdW-DF2": {"on_each_member's_sign": {"agree": 4, "disagree": 0}, "on_each_pair's_order": {"agree": 3, "disagree": 0, "too_close_to_tell": 3}, "mean_difference": 0.02, "mean_absolute_difference_as_percent_of_the_mean_size": 1.1, "mean_absolute_difference_in_changes_between_members_as_percent_of_their_mean_size": 3.9}, "BEEF-vdW against rev-vdW-DF2": {"on_each_member's_sign": {"agree": 4, "disagree": 0}, "on_each_pair's_order": {"agree": 3, "disagree": 0, "too_close_to_tell": 3}, "mean_difference": 0.025, "mean_absolute_difference_as_percent_of_the_mean_size": 1.4, "mean_absolute_difference_in_changes_between_members_as_percent_of_their_mean_size": 3.9}}}]}